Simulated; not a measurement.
{"material": "Pnma PtSi(011) on Fd-3m Si(111)", "family": "metals on semiconductors and insulators", "design": {"substrate": "Si", "film": "PtSi", "fit": 1}, "method": "One abrupt interface between two stoichiometric slabs in vacuum, at 0 K, with the film strained to the substrate. Indices are on the axes of each space group's standard setting. Each crystal was relaxed beforehand in r²SCAN+rVV10 in VASP. The learned potential PET-MAD ranked its faces and endings, and with D3 chose the arrangement, and but for magnetic metals and some other magnets set the film's thinning and inner displacements and each slab's far face, which DFT holds as they are. r²SCAN+rVV10 in our DFT code (PAW, 480 eV, dipole correction) relaxed up to 6 Å on each side of the interface, and the same atoms of each slab alone, for up to three pairs of endings. The values are those of the pair with the highest work of separation less the cost of its two cuts, which is the potential's less what the bare slabs gain in DFT. Band edges are those of the unstrained bulk crystals in HSE06, plus any spin–orbit shift from r²SCAN in VASP, lined up by the atoms' potentials in each slab's middle, and followed to the interface along any field there.", "check_against_measurements": {"summary": "The barriers were compared with published measurements on 249 pairs, whatever face was measured and with a pair's two barriers related by its measured gap, and were 0.45 eV off for electrons and 0.53 for holes (root mean square), with the largest misses on wide gaps. Their differences between two substrates under one metal beat predicting none, though for electrons only narrowly without the gaps of over 5 eV, but those between two metals on one substrate didn't: they were 0.44 eV off against 0.38, though 70% of those measured at 0.2 eV or more had the right sign. The works were compared with those of 62 pairs, mostly from liquid drops on ceramics or glass and then raised by 28% (the median by which the solid metals' calculated surface energies exceed their liquids' measured surface tensions), and were 0.76 J/m² too high on average, most of all on nitrides, SiC and diamond, and their differences were worse than predicting none (1.04 against 0.54 J/m²). The dipole is unchecked. Where two metals' barriers were calculated to differ by 0.65 eV or more, the measured difference was typically a third of that, so a ranking of metals is the calculation's, and may not hold in real contacts. The 25 electron barriers that were calculated at 0.6 eV or less, with 1.5 eV or more for holes, were 0.5 eV too low on average. About a fifth of the library was added after this comparison: most of its magnets, ordered alloys and semimetals, every crystal of over 24 atoms, and those with Pr, Nd or a noble gas. Eleven electron barriers with those metals, seven of them Cr's, were then 0.77 eV off, or 0.43 without Cr on BN, which was 2.2 eV too low. Three more were stopped unfinished.", "properties": {"electron barrier": {"bar": "missed, with an error in a change of substrate of 0.63 eV, against a bar of 0.40 and 1.31 for predicting no change", "least_change_taken_as_resolved": "0.65 eV"}, "hole barrier": {"bar": "missed, with an error in a change of substrate of 0.80 eV, against a bar of 0.40 and 1.71 for predicting no change", "least_change_taken_as_resolved": "0.8 eV"}}, "failed": {"a barrier's change between two metals on one substrate": "an error of 0.44 eV, against a bar of 0.40 and 0.38 for predicting no change", "work of separation": "an error in a change of 1.04 J/m², against a bar of 0.45 and 0.54 for predicting no change"}}, "warnings": ["Nothing tests how far the two crystals would react in time, or whether this interface could be grown. Other faces, endings or oxygen contents can give very different values."], "caution": "Some of these results are doubtful; see the notes after them.", "substrate": {"formula": "Si", "space_group": "Fd-3m", "lattice_lengths_A": [5.431, 5.431, 5.431], "face": "(111)", "cells_in_the_ending": 1, "outer_planes_before_relaxing": "Si, Si at 0.8 Å", "hse06_gap_eV": 1.12, "r2scan_rvv10_gap_without_spin_orbit_coupling_eV": 0.72, "spin_orbit_coupling_included": false}, "film": {"formula": "PtSi", "space_group": "Pnma", "lattice_lengths_A": [5.611, 3.606, 5.932], "face": "(011)", "cells_in_the_ending": 1, "outer_planes_before_relaxing": "Si₂, Pt₂ at 0.9 Å, Pt₂ at 1.2 Å, Si₂ at 2.1 Å", "on_the_relaxed_bare_face": "each element's outermost atom lies at a depth of 0.0 Å for Si and 1.0 Å for Pt", "note": "The lattice lengths are the unstrained crystal's, and the bare levels the strained film's.", "bare_work_function_eV": 5.01}, "fit": "2 cells of PtSi(011) on 6 of Si(111), with [01-1] along [1-21], in 76.6 Å² and 166 atoms; the film is strained by +2.7% and −4.2% in the plane and +0.8% along its normal", "values": {"electron_barrier_eV": 0.84, "hole_barrier_eV": 0.28, "shortest_distance_across_A": 2.31}, "standard_errors": {"electron_barrier_eV": 0.2, "hole_barrier_eV": 0.2}, "definitions": {"electron_barrier_eV": "The substrate's conduction edge less the Fermi level.", "hole_barrier_eV": "The Fermi level less the substrate's valence edge.", "shortest_distance_across_A": "The shortest distance between an atom of the substrate and one of the film.", "standard_errors": "Rough allowances for tied endings, a field in a slab, charge in r²SCAN's bands or a semimetal's gap on the k-mesh. They aren't statistical, and leave out the method's own error."}, "search": ["the learned potential PET-MAD, with D3's dispersion, relaxed 32 placings, and has a work of separation of 2.61 J/m² for this one", "Si ends, before relaxing and in one cell of its face, in Si, Si at 0.8 Å", "PtSi ends, before relaxing and in one cell of its face, in Si₂, Pt₂ at 0.9 Å, Pt₂ at 1.2 Å, Si₂ at 2.1 Å", "the far face of Si, away from the interface, is capped with hydrogen, which the count of atoms includes"], "bonding": "shortest distance across 2.31 Å (Si–Si, the film's atom first); contacts within 1.17 times their covalent radii and 0.7 Å of both atoms' shortest: Si–Si 5.2 per nm² at 2.31–2.37 Å, Pt–Si 2.6 per nm² at 2.50 Å", "structure": {"cell_A": [[0.0, 6.652, 0.0], [-11.521, 0.0, 0.0], [0.0, 0.0, 50.4]], "symbols": "Si Si Si Si Si Si Si Si Si Si Si Si Si Si Si Si H Si Si Si Si Si Si Si Si Si Si Si Si Si Si Si Si H Si Si Si Si Si Si Si Si Si Si Si Si Si Si Si Si H Si Si Si Si Si Si Si Si Si Si Si Si Si Si Si Si H Si Si Si Si Si Si Si Si Si Si Si Si Si Si Si Si H Si Si Si Si Si Si Si Si Si Si Si Si Si Si Si Si H Si Si Pt Pt Pt Pt Si Si Si Si Pt Pt Pt Pt Si Si Si Si Pt Pt Pt Pt Si Si Si Si Pt Pt Pt Pt Si Si Si Si Pt Pt Pt Pt Si Si Si Si Pt Pt Pt Pt Si Si Si Si Pt Pt Pt Pt Si Si Si Si Pt Pt Pt Pt Si Si", "substrate_atoms": 102, "positions_from_the_learned_potential_A": [[-7.67, 0.0, 8.04], [-5.75, 1.11, 8.8], [-5.75, 1.11, 11.15], [-7.67, 2.22, 11.93], [-7.68, 2.22, 14.28], [-7.68, -0.0, 15.06], [-7.68, -0.0, 17.41], [-5.76, 1.11, 18.2], [-5.76, 1.11, 20.55], [-7.68, 2.22, 21.33], [-7.68, 2.22, 23.68], [-7.68, -0.0, 24.47], [-7.67, 0.01, 26.79], [-5.73, 1.11, 27.51], [-5.7, 1.13, 29.81], [-7.56, 2.26, 30.68], [-7.67, 0.01, 6.55], [-9.59, 3.33, 8.04], [-7.67, 4.44, 8.8], [-7.67, 4.44, 11.15], [-9.59, 5.55, 11.93], [-9.6, 5.54, 14.28], [-9.6, 3.33, 15.06], [-9.6, 3.33, 17.41], [-7.68, 4.43, 18.2], [-7.68, 4.43, 20.55], [-9.6, 5.54, 21.33], [-9.6, 5.54, 23.68], [-9.6, 3.33, 24.47], [-9.6, 3.34, 26.8], [-7.7, 4.47, 27.6], [-7.73, 4.48, 29.98], [-9.74, 5.58, 30.68], [-9.59, 3.33, 6.55], [-3.83, 0.0, 8.04], [-1.91, 1.11, 8.8], [-1.91, 1.11, 11.15], [-3.83, 2.22, 11.93], [-3.84, 2.22, 14.28], [-3.84, -0.0, 15.06], [-3.84, -0.0, 17.41], [-1.92, 1.11, 18.2], [-1.92, 1.11, 20.55], [-3.84, 2.22, 21.33], [-3.84, 2.22, 23.68], [-3.84, -0.0, 24.47], [-3.83, 6.6, 26.82], [-1.95, 1.07, 27.67], [-1.97, 1.0, 30.07], [-3.9, 2.09, 30.98], [-3.83, 0.01, 6.55], [-5.75, 3.33, 8.04], [-3.83, 4.44, 8.8], [-3.83, 4.44, 11.15], [-5.75, 5.55, 11.93], [-5.76, 5.54, 14.28], [-5.76, 3.33, 15.06], [-5.76, 3.33, 17.41], [-3.84, 4.43, 18.2], [-3.84, 4.43, 20.55], [-5.76, 5.54, 21.33], [-5.76, 5.54, 23.68], [-5.76, 3.33, 24.47], [-5.76, 3.35, 26.81], [-3.82, 4.38, 27.68], [-3.8, 4.33, 30.08], [-5.73, 5.58, 30.58], [-5.75, 3.33, 6.55], [-11.51, 0.0, 8.04], [-9.59, 1.11, 8.8], [-9.59, 1.11, 11.15], [-11.51, 2.22, 11.93], [-0.0, 2.22, 14.28], [-11.52, -0.0, 15.06], [-11.52, -0.0, 17.41], [-9.6, 1.11, 18.2], [-9.6, 1.11, 20.55], [0.0, 2.22, 21.33], [0.0, 2.22, 23.68], [-11.52, -0.0, 24.47], [-0.0, 0.03, 26.82], [-9.58, 1.13, 27.61], [-9.57, 1.15, 29.98], [-0.04, 2.25, 30.58], [-11.51, 0.01, 6.55], [-1.91, 3.33, 8.04], [-11.51, 4.44, 8.8], [-11.51, 4.44, 11.15], [-1.91, 5.55, 11.93], [-1.92, 5.54, 14.28], [-1.92, 3.33, 15.06], [-1.92, 3.33, 17.41], [-0.0, 4.43, 18.2], [-0.0, 4.43, 20.55], [-1.92, 5.54, 21.33], [-1.92, 5.54, 23.68], [-1.92, 3.33, 24.47], [-1.95, 3.28, 26.81], [-0.03, 4.44, 27.49], [-0.08, 4.45, 29.79], [-1.87, 5.41, 30.98], [-1.91, 3.33, 6.55], [-3.34, 4.46, 43.84], [-2.45, 1.13, 43.85], [-1.45, 5.78, 43.05], [-4.34, 2.46, 43.05], [-1.51, 3.05, 42.74], [-10.04, 6.38, 42.74], [-11.14, 4.4, 42.0], [-0.41, 1.07, 42.01], [-3.29, 2.79, 40.93], [-2.49, 6.11, 40.93], [-1.46, 4.13, 40.07], [-4.32, 0.81, 40.07], [-1.41, 1.35, 39.72], [-10.13, 4.67, 39.72], [-11.09, 2.68, 38.83], [-0.46, 6.0, 38.83], [-3.31, 1.06, 37.87], [-2.48, 4.38, 37.87], [-1.5, 2.41, 36.95], [-4.29, 5.74, 36.94], [-1.49, 6.27, 36.66], [-10.15, 2.93, 36.69], [-11.19, 0.95, 35.87], [-0.49, 4.31, 35.69], [-3.34, 6.16, 34.57], [-2.45, 2.83, 34.58], [-1.4, 0.8, 34.03], [-4.39, 4.12, 34.03], [-1.38, 4.76, 33.31], [-10.08, 1.26, 33.81], [-10.77, 5.86, 32.79], [-0.34, 2.63, 32.83], [-9.1, 4.46, 43.84], [-8.21, 1.13, 43.85], [-7.21, 5.78, 43.05], [-10.1, 2.46, 43.05], [-7.27, 3.05, 42.74], [-4.28, 6.38, 42.74], [-5.38, 4.4, 42.0], [-6.17, 1.07, 42.01], [-9.05, 2.79, 40.93], [-8.25, 6.11, 40.93], [-7.22, 4.13, 40.07], [-10.08, 0.81, 40.07], [-7.17, 1.35, 39.72], [-4.37, 4.67, 39.72], [-5.33, 2.68, 38.83], [-6.22, 6.0, 38.83], [-9.07, 1.05, 37.87], [-8.23, 4.38, 37.87], [-7.21, 2.38, 37.03], [-10.09, 5.71, 37.03], [-7.15, 6.26, 36.69], [-4.3, 2.94, 36.65], [-5.28, 0.98, 35.68], [-6.12, 4.27, 35.87], [-9.06, 5.98, 34.81], [-8.25, 2.65, 34.82], [-7.18, 0.65, 34.08], [-10.13, 3.98, 34.08], [-7.23, 4.59, 33.81], [-4.41, 1.43, 33.31], [-5.44, 5.95, 32.83], [-6.53, 2.54, 32.8]], "relaxed_positions_A": [[-7.67, 0.0, 8.04], [-5.75, 1.11, 8.8], [-5.75, 1.11, 11.15], [-7.67, 2.22, 11.93], [-7.68, 2.22, 14.28], [-7.68, 0.0, 15.06], [-7.68, 0.0, 17.41], [-5.76, 1.11, 18.2], [-5.76, 1.11, 20.55], [-7.68, 2.22, 21.33], [-7.68, 2.22, 23.68], [-7.68, 0.0, 24.47], [-7.69, 0.01, 26.81], [-5.74, 1.12, 27.5], [-5.7, 1.13, 29.81], [-7.58, 2.24, 30.68], [-7.67, 0.01, 6.55], [-9.59, 3.33, 8.04], [-7.67, 4.44, 8.8], [-7.67, 4.44, 11.15], [-9.59, 5.55, 11.93], [-9.6, 5.54, 14.28], [-9.6, 3.33, 15.06], [-9.6, 3.33, 17.41], [-7.68, 4.43, 18.2], [-7.68, 4.43, 20.55], [-9.6, 5.54, 21.33], [-9.6, 5.54, 23.68], [-9.6, 3.33, 24.47], [-9.6, 3.33, 26.81], [-7.7, 4.46, 27.62], [-7.7, 4.47, 29.99], [-9.71, 5.57, 30.68], [-9.59, 3.33, 6.55], [-3.83, 0.0, 8.04], [-1.91, 1.11, 8.8], [-1.91, 1.11, 11.15], [-3.83, 2.22, 11.93], [-3.84, 2.22, 14.28], [-3.84, 0.0, 15.06], [-3.84, 0.0, 17.41], [-1.92, 1.11, 18.2], [-1.92, 1.11, 20.55], [-3.84, 2.22, 21.33], [-3.84, 2.22, 23.68], [-3.84, 0.0, 24.47], [-3.82, 6.6, 26.83], [-1.95, 1.06, 27.7], [-1.98, 0.99, 30.11], [-3.91, 2.08, 31.0], [-3.83, 0.01, 6.55], [-5.75, 3.33, 8.04], [-3.83, 4.44, 8.8], [-3.83, 4.44, 11.15], [-5.75, 5.55, 11.93], [-5.76, 5.54, 14.28], [-5.76, 3.33, 15.06], [-5.76, 3.33, 17.41], [-3.84, 4.43, 18.2], [-3.84, 4.43, 20.55], [-5.76, 5.54, 21.33], [-5.76, 5.54, 23.68], [-5.76, 3.33, 24.47], [-5.75, 3.36, 26.83], [-3.81, 4.39, 27.7], [-3.79, 4.31, 30.11], [-5.71, 5.58, 30.59], [-5.75, 3.33, 6.55], [-11.51, 0.0, 8.04], [-9.59, 1.11, 8.8], [-9.59, 1.11, 11.15], [-11.51, 2.22, 11.93], [0.0, 2.22, 14.28], [-11.52, 0.0, 15.06], [-11.52, 0.0, 17.41], [-9.6, 1.11, 18.2], [-9.6, 1.11, 20.55], [0.0, 2.22, 21.33], [0.0, 2.22, 23.68], [-11.52, 0.0, 24.47], [-0.01, 0.03, 26.83], [-9.59, 1.13, 27.62], [-9.58, 1.15, 29.99], [-0.05, 2.25, 30.59], [-11.51, 0.01, 6.55], [-1.91, 3.33, 8.04], [-11.51, 4.44, 8.8], [-11.51, 4.44, 11.15], [-1.91, 5.55, 11.93], [-1.92, 5.54, 14.28], [-1.92, 3.33, 15.06], [-1.92, 3.33, 17.41], [0.0, 4.43, 18.2], [0.0, 4.43, 20.55], [-1.92, 5.54, 21.33], [-1.92, 5.54, 23.68], [-1.92, 3.33, 24.47], [-1.94, 3.27, 26.83], [-0.02, 4.44, 27.5], [-0.06, 4.45, 29.81], [-1.85, 5.4, 31.0], [-1.91, 3.33, 6.55], [-3.34, 4.49, 43.93], [-2.44, 1.16, 43.94], [-1.44, 5.82, 43.14], [-4.34, 2.49, 43.14], [-1.5, 3.08, 42.83], [-10.04, 6.41, 42.83], [-11.14, 4.43, 42.09], [-0.41, 1.1, 42.1], [-3.28, 2.82, 41.02], [-2.49, 6.15, 41.02], [-1.45, 4.16, 40.16], [-4.32, 0.84, 40.16], [-1.4, 1.38, 39.81], [-10.13, 4.7, 39.81], [-11.08, 2.71, 38.92], [-0.45, 6.03, 38.92], [-3.29, 1.05, 37.92], [-2.48, 4.37, 37.93], [-1.52, 2.43, 36.91], [-4.25, 5.75, 36.91], [-1.46, 6.26, 36.75], [-10.13, 2.93, 36.79], [-11.17, 0.97, 35.92], [-0.44, 4.32, 35.75], [-3.29, 6.18, 34.54], [-2.48, 2.86, 34.54], [-1.36, 0.85, 34.14], [-4.41, 4.18, 34.14], [-1.33, 4.8, 33.37], [-10.05, 1.21, 33.85], [-10.73, 5.83, 32.8], [-0.3, 2.64, 32.85], [-9.1, 4.49, 43.93], [-8.2, 1.16, 43.94], [-7.2, 5.82, 43.14], [-10.1, 2.49, 43.14], [-7.26, 3.08, 42.83], [-4.28, 6.41, 42.83], [-5.38, 4.43, 42.09], [-6.17, 1.1, 42.1], [-9.04, 2.82, 41.02], [-8.25, 6.15, 41.02], [-7.21, 4.16, 40.16], [-10.08, 0.84, 40.16], [-7.16, 1.38, 39.81], [-4.37, 4.7, 39.81], [-5.32, 2.71, 38.92], [-6.21, 6.03, 38.92], [-9.04, 1.06, 37.96], [-8.25, 4.38, 37.96], [-7.2, 2.41, 37.08], [-10.09, 5.73, 37.08], [-7.16, 6.26, 36.79], [-4.32, 2.94, 36.75], [-5.33, 1.0, 35.75], [-6.12, 4.3, 35.92], [-9.04, 5.94, 34.87], [-8.25, 2.62, 34.87], [-7.18, 0.62, 34.12], [-10.11, 3.95, 34.12], [-7.24, 4.54, 33.85], [-4.43, 1.47, 33.37], [-5.47, 5.97, 32.85], [-6.55, 2.5, 32.8]], "largest_force_eV_per_A": 0.028}, "notes_on_the_results": {"warnings": ["Alone, the slab of Si has states deep in its gap, as a face that isn't fully reconstructed does. Its bare levels, the dipole and the work may therefore be far from a real surface's, and so may the line-up where the crystals hardly bond.", "The Fermi level has reached r²SCAN's own valence band, whose carriers hold it back, so the barriers are less sure. The edges are read just behind the relaxed atoms."]}, "run_times": ["structure search with the learned potential PET-MAD and D3 (166 atoms): 362 s on 16 vCPUs (AMD EPYC).", "r²SCAN+rVV10 potentials and edges of a bulk crystal in our DFT code (2 atoms): 5 s on 16 vCPUs (Intel Xeon).", "HSE06 band edges of a bulk crystal in our DFT code (2 atoms): 6 s on 16 vCPUs (Intel Xeon).", "r²SCAN+rVV10 relaxation of a slab in our DFT code, 3 runs (64 to 166 atoms): 95 to 624 s each on 16 vCPUs (AMD EPYC).", "r²SCAN+rVV10 single point of a slab in our DFT code, 3 runs (64 to 166 atoms): 65 to 321 s each on 16 vCPUs (AMD EPYC)."]}